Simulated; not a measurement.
{"series": "Local modes of Si_Ga–Si_Ga in zinc-blende GaP, by charge", "what_changes": "the charge", "about": "These values are gathered from the members' own records, and the series may have further members that aren't given here. A pair of members is compared in the methods that have both. The methods disagree on it if two put it in opposite orders, each by more than any stated margin, and it's otherwise too close to tell if one is within that margin. Signs are counted likewise. A percentage is null where the mean size is within the margin. Agreement between methods doesn't show that they're right.", "quantities": [{"quantity": "the harmonic wavenumber of the highest local vibrational mode of the defect's light atoms and their neighbours, in cm⁻¹", "methods_and_checks": ["Plane-wave PAW DFT in VASP, by finite displacements, in cells of 64 to 224 sites. Each method relaxes the defect itself, on one fixed lattice. A mode counts as local only outside the host's phonon bands, so a defect with none may still vibrate faster than one whose mode lies in a gap between them. Another method's value is for the mode that is highest in r²SCAN, though it may not be that method's own highest. It's r²SCAN's value times their ratio, which may be from a smaller cell or fewer k-points. A small v is a vacancy. For modes of heavier atoms, r²SCAN passed a check against 45 measured lines in semiconductors, with none in an oxide. It found no mode for one. Its harmonic values of the rest were 2.0% off on average and 9% at worst, and its changes between defects in one host were 8% off, with the right sign in 269 of the 270 that were over 3%. HSE06 was about 2% off, and PBEsol and RPBE 3 to 4% too low."], "members": [{"member": "0", "note": "In r²SCAN it lies 29% above the host's phonon bands. The light atom with the largest share is Si (40%), which is nearest to P at 2.26 Å and P at 2.27 Å. Its form may be metastable in r²SCAN.", "r²SCAN": 512.0, "HSE06": 522.0, "PBEsol": 496.0, "RPBE": 510.0}, {"member": "+1", "note": "In r²SCAN it lies 13% above the host's phonon bands. The light atom with the largest share is Si (31%), which is nearest to P at 2.28 Å and P at 2.28 Å. A small gap between its levels may soften it.", "r²SCAN": 450.0, "HSE06": 463.0, "PBEsol": 445.0, "RPBE": 456.0}], "agreement": {"margin": 10.0, "all methods": {"on_each_member's_sign": {"agree": 2, "disagree": 0}, "on_each_pair's_order": {"agree": 1, "disagree": 0}}, "HSE06 against r²SCAN": {"on_each_member's_sign": {"agree": 2, "disagree": 0}, "on_each_pair's_order": {"agree": 1, "disagree": 0}, "mean_difference": 11.5, "mean_absolute_difference_as_percent_of_the_mean_size": 2.4, "mean_absolute_difference_in_changes_between_members_as_percent_of_their_mean_size": 4.8}, "PBEsol against r²SCAN": {"on_each_member's_sign": {"agree": 2, "disagree": 0}, "on_each_pair's_order": {"agree": 1, "disagree": 0}, "mean_difference": -10.5, "mean_absolute_difference_as_percent_of_the_mean_size": 2.2, "mean_absolute_difference_in_changes_between_members_as_percent_of_their_mean_size": 17.7}, "RPBE against r²SCAN": {"on_each_member's_sign": {"agree": 2, "disagree": 0}, "on_each_pair's_order": {"agree": 1, "disagree": 0}, "mean_difference": 2.0, "mean_absolute_difference_as_percent_of_the_mean_size": 0.8, "mean_absolute_difference_in_changes_between_members_as_percent_of_their_mean_size": 12.9}}}]}